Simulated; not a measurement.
{"formula": "Ca4Au3In", "space_group": "Pmm2", "property": "plasma frequency and Fermi velocity", "method": {"name": "r²SCAN", "program": "The DFT code and BoltzTraP2 26.3.1", "known_error": "In our tests on 28 metals, its plasma frequencies missed the measured ones by 13% in the median and were mostly too high, most of all in the magnets Fe and FeSn, at 1.7 and 2.6 times the measured."}, "notes": ["BoltzTraP2 interpolated the bands from 1140 irreducible k-points. The sums over the Fermi surface are at 300 K, without spin–orbit coupling. The plasma frequency is Drude's, unscreened. All electrons are taken to have one mean free path λ, which isn't calculated. Correlations that make electrons heavier are left out."], "structure": {"cell": {"a": 4.035, "b": 4.625, "c": 11.328}, "sites": [["Ca", "1a", 0, 0, 0], ["Ca", "1b", 0, 0.5, 0.3024], ["Ca", "1c", 0.5, 0, 0.5096], ["Ca", "1d", 0.5, 0.5, 0.7809], ["Au", "1a", 0, 0, 0.7259], ["Au", "1b", 0, 0.5, 0.571], ["Au", "1c", 0.5, 0, 0.2291], ["In", "1d", 0.5, 0.5, 0.0764]], "relaxed_in": "r²SCAN", "starting_structure": "a guess, made by putting other elements into a known structure and scaling its cell"}, "values": {"plasma_frequency_eV": 3.77, "rms_fermi_velocity_1e5_m_per_s": 4.99, "resistivity_times_mean_free_path_1e-16_ohm_m2": 19.1, "lowest_plasma_frequency_eV": 2.78, "highest_plasma_frequency_eV": 4.53, "resistivity_times_mean_free_path_along_best_axis_1e-16_ohm_m2": 14.4, "resistivity_times_mean_free_path_along_worst_axis_1e-16_ohm_m2": 33.2}, "ground_state": {"method": "r²SCAN", "program": "dft", "energy_above_hull_meV_per_atom": 41, "magnetic_order": "none"}, "notes_on_the_results": {"notes": ["The plasma frequency is 4.53 eV along b, 3.79 along a and 2.78 along c, with a root mean square of 3.77. On their own k-mesh, these sums have 0.58 states per eV and atom at the Fermi level.", "The resistivity times λ is 14.4 × 10⁻¹⁶ Ω m² along b, 17.5 along a and 33.2 along c, with a harmonic mean of 19.1."]}, "run_times": {"this_property": ["r²SCAN single point with band energies (8 atoms, 210 k-points, bands at 72 k-points): 47 s on 4 vCPUs (Intel Xeon).", "r²SCAN single point with band energies, 6 runs (8 atoms, 210 k-points): from 12 s (bands at 177 k-points) to 46 s (bands at 1,140 k-points) on 16 vCPUs, summing to 2.1 min.", "BoltzTraP2, band interpolation and Boltzmann transport, 4 runs (8 atoms, 8 bands): from 4 s (72 irreducible k-points) to 10 s (1,140 irreducible k-points) on 4 vCPUs (AMD EPYC), summing to 25 s.", "Together these used 38 vCPU-minutes."]}}